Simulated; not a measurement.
{"material": "amorphous Si₆₉Y₃₁ oxide", "family": "silicate, aluminate and oxynitride glasses", "design": {"Al": 0, "Mg": 0, "Sr": 0, "La": 0, "Y": 31, "Sc": 0, "Ta": 0, "Ti": 0, "nitrogen": 0}, "nominal_atomic_percent": {"Si": 24.25, "Y": 10.9, "O": 64.85}, "method": "One small cell of this glass, which a learned potential quenched from the melt. r²SCAN in the DFT code relaxed the atoms without spin, in a cell whose volume the potential had set, and HSE06 was run on the result. A gap lies between a cell's highest filled and lowest empty levels at Γ, so tail and defect states count. The formation energy is from the elements' crystals and O₂ and N₂ molecules, with no correction. The quench is many orders of magnitude faster than any real melt's, and the glass has no hydrogen or pores, so a deposited film may be denser or lighter. This composition may crystallise or unmix when it is really melted.", "check_against_measurements": "None of these values has been checked against measurements.", "atoms_in_the_cell": {"O": 50, "Si": 19, "Y": 8}, "shows_crystalline_order": false, "formation_energy_ev_per_atom": -3.156, "r2scan_gap_ev": 4.752, "hse06_gap_ev": 5.835, "relaxation": {"converged": true, "steps": 7, "energy_change_ev": -0.13, "largest_force_left_ev_per_angstrom": 0.035}, "structure_from_the_learned_potential": {"cubic_cell_side_angstrom": 10.325, "positions_angstrom": {"O": [[0.966, 9.27, 3.323], [5.103, 6.761, 4.845], [9.035, 9.004, 6.615], [1.819, 4.764, 6.106], [9.372, 5.035, 2.821], [8.303, 2.787, 3.259], [6.65, 4.8, 3.749], [3.413, 9.673, 6.388], [6.272, 4.838, 6.295], [8.741, 4.612, 5.284], [4.832, 2.969, 9.682], [9.266, 5.288, 10.145], [2.938, 3.066, 7.795], [0.224, 7.176, 1.866], [8.945, 8.938, 1.556], [8.972, 9.922, 3.765], [2.055, 2.959, 4.041], [4.089, 4.397, 4.667], [0.387, 2.81, 6.989], [4.501, 1.031, 8.061], [4.089, 7.461, 10.254], [5.273, 1.076, 5.51], [9.167, 0.978, 8.215], [6.796, 7.568, 0.361], [5.166, 6.946, 2.274], [2.904, 0.674, 3.028], [8.888, 1.476, 5.704], [2.803, 9.183, 8.892], [0.989, 10.226, 7.246], [1.549, 7.747, 6.923], [3.465, 8.444, 3.532], [6.092, 9.485, 6.931], [2.638, 1.583, 10.004], [4.119, 3.327, 1.884], [5.31, 5.271, 0.304], [8.139, 3.362, 7.5], [1.095, 4.748, 8.703], [0.39, 1.364, 2.11], [6.135, 8.923, 3.676], [4.883, 9.853, 0.468], [2.405, 9.185, 1.123], [6.195, 1.276, 2.848], [6.684, 3.389, 1.264], [9.462, 7.45, 4.139], [1.112, 4.756, 1.166], [8.498, 6.076, 7.371], [1.628, 5.544, 3.62], [7.933, 1.117, 1.023], [0.129, 2.791, 10.197], [9.819, 9.08, 9.204]], "Si": [[8.245, 4.358, 3.745], [1.571, 3.827, 7.45], [0.488, 5.696, 2.417], [3.688, 2.105, 8.919], [5.534, 5.22, 4.9], [9.755, 8.576, 3.004], [7.863, 4.77, 6.713], [4.959, 7.818, 3.619], [3.593, 9.022, 10.302], [9.807, 9.812, 7.755], [5.374, 6.822, 0.663], [7.313, 2.168, 2.08], [9.204, 2.207, 7.103], [2.489, 9.46, 2.723], [4.821, 0.115, 6.777], [2.38, 4.449, 4.593], [0.22, 4.372, 10.066], [2.238, 9.117, 7.376], [5.195, 3.731, 0.719]], "Y": [[4.362, 2.055, 3.834], [2.017, 2.56, 1.482], [9.891, 0.678, 0.256], [7.364, 10.068, 5.288], [6.708, 9.627, 1.619], [8.968, 7.348, 10.316], [10.035, 6.997, 6.117], [0.22, 1.085, 4.151]]}}, "structure_relaxed_by_dft": {"cubic_cell_side_angstrom": 10.325, "positions_angstrom": {"O": [[0.962, 9.229, 3.356], [5.126, 6.793, 4.856], [9.054, 9.056, 6.578], [1.857, 4.744, 6.125], [9.4, 5.025, 2.838], [8.295, 2.811, 3.229], [6.658, 4.824, 3.747], [3.415, 9.649, 6.418], [6.272, 4.856, 6.295], [8.727, 4.6, 5.288], [4.85, 2.994, 9.635], [9.317, 5.311, 10.13], [2.961, 2.982, 7.746], [0.22, 7.171, 1.882], [8.96, 8.946, 1.521], [8.98, 9.948, 3.736], [2.081, 2.961, 4.051], [4.105, 4.414, 4.652], [0.388, 2.837, 7.019], [4.547, 0.958, 8.114], [4.077, 7.439, 10.241], [5.238, 1.077, 5.53], [9.157, 1.001, 8.193], [6.773, 7.577, 0.377], [5.152, 6.968, 2.275], [2.864, 0.652, 3.033], [8.9, 1.525, 5.684], [2.786, 9.181, 8.914], [1.005, 10.263, 7.291], [1.494, 7.776, 6.933], [3.468, 8.455, 3.557], [6.103, 9.456, 6.895], [2.659, 1.592, 9.999], [4.145, 3.28, 1.861], [5.32, 5.268, 0.32], [8.143, 3.386, 7.516], [1.176, 4.713, 8.739], [0.39, 1.326, 2.094], [6.118, 8.95, 3.666], [4.828, 9.834, 0.52], [2.383, 9.127, 1.147], [6.212, 1.28, 2.881], [6.697, 3.376, 1.234], [9.344, 7.471, 4.102], [1.136, 4.743, 1.188], [8.5, 6.089, 7.362], [1.623, 5.542, 3.651], [7.922, 1.109, 1.033], [0.146, 2.792, 10.205], [9.783, 9.105, 9.188]], "Si": [[8.252, 4.365, 3.748], [1.614, 3.805, 7.467], [0.508, 5.687, 2.422], [3.724, 2.079, 8.907], [5.543, 5.245, 4.899], [9.733, 8.58, 2.981], [7.862, 4.784, 6.721], [4.958, 7.833, 3.62], [3.564, 8.986, 10.319], [9.811, 9.845, 7.745], [5.357, 6.818, 0.668], [7.307, 2.167, 2.082], [9.206, 2.237, 7.094], [2.472, 9.429, 2.732], [4.831, 0.086, 6.784], [2.393, 4.445, 4.611], [0.255, 4.379, 10.074], [2.223, 9.122, 7.393], [5.205, 3.718, 0.7]], "Y": [[4.344, 2.021, 3.83], [2.028, 2.543, 1.465], [9.86, 0.691, 0.246], [7.341, 10.114, 5.263], [6.671, 9.627, 1.598], [8.932, 7.357, 10.287], [9.995, 7.054, 6.066], [0.237, 1.037, 4.148]]}}, "run_times": ["a learned potential's quench at 7 K/ps in LAMMPS, 4 melts to a run, 4 runs (401 atoms): 2,672 to 4,375 s each on 4 vCPUs (AMD EPYC, Intel Xeon).", "a learned potential's quench of 6 small cells in LAMMPS (77 atoms): 203 s on 4 vCPUs (AMD EPYC).", "r²SCAN relaxation, 6 runs (77 to 82 atoms): 30 to 99 s each on 16 vCPUs (AMD EPYC, Intel Xeon).", "r²SCAN single point, 6 runs (77 to 82 atoms): 4 to 7 s each on 16 vCPUs (AMD EPYC, Intel Xeon).", "HSE06 single point, 6 runs (77 to 82 atoms): 12 to 34 s each on 16 vCPUs (AMD EPYC, Intel Xeon)."]}